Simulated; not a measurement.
{"formula": "TlGdP2S6", "space_group": "P2_1", "property": "magnetic ground state among collinear orders", "method": {"name": "r²SCAN+rVV10", "program": "dft", "known_error": "On compounds whose moments are Gd's in our tests, it told rightly whether a magnet has a net moment or is an antiferromagnet in 74 of 88, and gave a net moment to 14 of the 68 antiferromagnets. Its competing phases and elements may have used any of our builds. Put on one zero, their energies agreed within 0.13 meV per atom in nine of ten, but about one magnetic run in fifty ended in another state."}, "notes": ["The moments are spins alone, and a site's is that within a sphere whose radius is about 0.4 of its atom's shortest bond.", "The values with spin–orbit coupling rest on a further run, with no atom moved and the spins started along c. All the others leave it out.", "The gap in r²SCAN+rVV10 is typically 20 to 30% too narrow, by our tests.", "With spin–orbit coupling a gap in r²SCAN+rVV10 is usually too narrow, so it needn't be nearer the real one than the gap without."], "caution": "Some of these results are doubtful; see the notes after them.", "structure": {"cell": {"a": 6.477, "b": 7.298, "c": 9.877, "beta": 91.76}, "sites": [["Tl", "2a", 0.1869, 0, -0.0042], ["Gd", "2a", 0.2878, 0.775, 0.4979], ["P", "2a", 0.1778, 0.2828, 0.3269], ["P", "2a", 0.3068, 0.5103, 0.2052], ["S", "2a", 0.0997, 0.7114, 0.2327], ["S", "2a", 0.0918, 0.6944, 0.7535], ["S", "2a", 0.1332, 0.401, 0.5122], ["S", "2a", 0.3409, 0.4237, 0.0178], ["S", "2a", 0.4082, 0.0899, 0.3316], ["S", "2a", 0.4366, 0.0803, 0.6768]], "relaxed_in": "r²SCAN+rVV10", "starting_structure": "a guess, made by putting other elements into another crystal's structure, and relaxing or resizing it with learned potentials"}, "values": {"magnetic_order": "ferromagnetic", "kind_of_order_is_decided_in_this_method": false, "net_moment_μB_per_formula_unit": 7.0, "magnetisation_T": 0.35, "site_moments_μB": {"Gd": 7.0}, "with_spin_orbit": {"sizes_of_spin_moments_μB": {"Gd": 6.97}, "net_spin_moment_μB_per_formula_unit": 6.97}, "without_it_on_the_same_k_points": {"sizes_of_spin_moments_μB": {"Gd": 7.0}, "net_spin_moment_μB_per_formula_unit": 7.0}, "list_of_orders": [{"order": "parallel spins", "energy_meV_per_magnetic_atom": 0}, {"order": "spins opposed in none of the Gd–Gd pairs at 4.57 Å, none at 5.22 Å and all at 9.88 Å", "energy_meV_per_magnetic_atom": 0.0}, {"order": "spins opposed in none of the Gd–Gd pairs at 4.57 Å, all at 5.22 Å and all at 9.88 Å", "energy_meV_per_magnetic_atom": 0.2}, {"order": "spins opposed in none of the Gd–Gd pairs at 4.57 Å, all at 5.22 Å and none at 9.88 Å", "energy_meV_per_magnetic_atom": 0.2}, {"order": "spins opposed in all of the Gd–Gd pairs at 4.57 Å, all at 5.22 Å and all at 9.88 Å", "energy_meV_per_magnetic_atom": 0.6}]}, "ground_state": {"method": "r²SCAN+rVV10", "program": "dft", "energy_above_hull_meV_per_atom": 0}, "notes_on_the_results": {"notes": ["By their coarse meshes of k-points, the list's energies can be several meV off.", "The lowest orders that were compared lie within 1 meV per magnetic atom of each other, so in this method the crystal would order only below about 10 K, if at all, unless other pairs of spins couple more strongly.", "The magnetic order is undecided, since the lowest states are too close to rank with confidence. One of them has opposed spins and no net moment, and the values are for another.", "This is the lowest state found from 12 collinear starts. The list's distances and energies, per Gd, are from rougher runs with fewer k-points, on the structure relaxed from parallel spins. With the full k-points, and relaxed only where that promised a gain, the best other state lies within 0.1 meV per Gd of it. The list leaves out further states, from +0.3 up."]}}